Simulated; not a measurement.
{"material": "F-43m BeS(110) on Pnnm OsP₂(010)", "family": "junctions of semiconductors and insulators", "design": {"substrate": "OsP2", "film": "BeS", "fit": 1}, "method": "One abrupt interface between two stoichiometric slabs in vacuum, at 0 K, with the film strained to the substrate. Each crystal was relaxed beforehand in r²SCAN+rVV10 in VASP. The learned potential PET-MAD ranked its faces and endings, and with D3 chose the arrangement, and but for a ferromagnet set the film's thinning and inner displacements and each slab's far face, which DFT holds as they are. r²SCAN+rVV10 in our DFT code (PAW, 480 eV, dipole correction) relaxed up to 6 Å on each side of the interface, and the same atoms of each slab alone, for up to three pairs of endings. The values are those of the pair with the highest work of separation less what its two cuts cost in the potential. Band edges are those of the unstrained bulk crystals in HSE06, plus any spin–orbit shift from r²SCAN in VASP, lined up by the atoms' potentials in each slab's middle, and followed to the interface along any field there.", "check_against_measurements": {"summary": "The valence offsets were compared with published measurements on 103 pairs, whatever face was measured, and the conduction offsets on 40, many of them derived from measured gaps. They were 0.91 and 0.93 eV off (root mean square). Half of the valence offsets were within 0.38 eV, but 19 missed by over 1 eV, and the worst by 3.9 eV. Sorted afterwards, those with a face that is said to be made neutral by a partly filled plane, or with a warning of a field, did no better than predicting no change, and those with a gap of over 6 eV were about 1.2 eV off. The work and the dipole are unchecked. About a fifth of the library was added after this comparison: most of its magnets, ordered alloys and semimetals, every crystal of over 24 atoms, and those with Pr, Nd or a noble gas.", "properties": {"valence offset": {"bar": "missed, with a mean error in a change of 0.92 eV, against a bar of 0.35 and 1.76 for predicting no change", "least_change_taken_as_resolved": "0.95 eV"}, "conduction offset": {"bar": "missed, with a mean error in a change of 0.70 eV, against a bar of 0.35 and 1.42 for predicting no change", "least_change_taken_as_resolved": "0.95 eV"}}}, "known_limit": "Our DFT code often warns that a k-mesh, which is shifted off Γ, lacks the crystal's symmetry. For 107 bulk crystals with that warning, the HSE06 gaps were within 0.1 eV of VASP's. Its effect on the slabs is untested.", "warnings": ["Nothing tests whether the two crystals would react, or whether this interface could be grown. Other faces, endings or oxygen contents can give very different values."], "caution": "Some of these results are doubtful; see the notes after them.", "substrate": {"formula": "OsP2", "space_group": "Pnnm", "lattice_lengths_A": [5.088, 5.895, 2.931], "face": "(010)", "cells_in_the_ending": 1, "outer_planes_before_relaxing": "P, Os at 0.7 Å, P at 1.5 Å, P at 2.9 Å", "hse06_gap_eV": 1.38, "spin_orbit_coupling_included": true, "bare_ionisation_energy_eV": 6.28, "bare_electron_affinity_eV": 4.9}, "film": {"formula": "BeS", "space_group": "F-43m", "lattice_lengths_A": [4.865, 4.865, 4.865], "face": "(110)", "cells_in_the_ending": 1, "outer_planes_before_relaxing": "BeS, BeS at 1.7 Å", "hse06_gap_eV": 4.08, "spin_orbit_coupling_included": false, "bare_ionisation_energy_eV": 7.33, "bare_electron_affinity_eV": 3.25}, "fit": "5 cells of BeS(110) on 6 of OsP₂(010), with [1-11] along [001], in 89.5 Å² and 254 atoms; the film is strained by +4.4% and +2.5% in the plane and −1.2% along its normal", "values": {"valence_offset_eV": -1.6, "conduction_offset_eV": 1.1, "work_of_separation_J_per_m2": 0.57, "shortest_distance_across_A": 2.06, "interface_dipole_eV": -0.55, "alignment": "straddling (type I), with the lower conduction edge in OsP₂ and the higher valence edge in OsP₂"}, "standard_errors": {}, "definitions": {"valence_offset_eV": "The film's valence edge less the substrate's.", "conduction_offset_eV": "The film's conduction edge less the substrate's.", "work_of_separation_J_per_m2": "The energy to part the interface into two relaxed slabs, with the film still strained.", "shortest_distance_across_A": "The shortest distance between an atom of the substrate and one of the film.", "interface_dipole_eV": "How far joining raises the film's levels against the substrate's, from where a common vacuum level puts them."}, "search": ["the learned potential PET-MAD, with D3's dispersion, relaxed 32 placings, and has a work of separation of 0.96 J/m² for this one", "OsP₂ ends, before relaxing and in one cell of its face, in P, Os at 0.7 Å, P at 1.5 Å, P at 2.9 Å", "BeS ends, before relaxing and in one cell of its face, in BeS, BeS at 1.7 Å"], "other_endings": [], "bonding": "shortest distance across 2.06 Å (Be–P, the film's atom first); contacts within 1.17 times their covalent radii and 0.7 Å of both atoms' shortest: Be–P 3.4 per nm² at 2.06–2.24 Å, S–P 2.2 per nm² at 2.21–2.30 Å, S–Os 2.2 per nm² at 2.53–2.67 Å, Be–Os 1.1 per nm² at 2.75 Å", "structure": {"cell_A": [[-8.794, 0.0, 0.0], [-2.931, -10.176, 0.0], [0.0, 0.0, 56.0]], "symbols": "P Os P P Os P P Os P P Os P P Os P P Os P P Os P P Os P P Os P P Os P P Os P P Os P P Os P P Os P P Os P P Os P P Os P P Os P P Os P P Os P P Os P P Os P P Os P P Os P P Os P P Os P P Os P P Os P P Os P P Os P P Os P P Os P P Os P P Os P P Os P P Os P P Os P P Os P P Os P P Os P P Os P P Os P P Os P P Os P P Os P P Os P P Os P P Os P Be S Be S Be S Be S Be S Be S Be S Be S Be S Be S Be S Be S Be S Be S Be S Be S Be S Be S Be S Be S Be S Be S Be S Be S Be S Be S Be S Be S Be S Be S Be S Be S Be S Be S Be S Be S Be S Be S Be S Be S Be S Be S Be S Be S Be S Be S Be S Be S Be S Be S Be S Be S Be S Be S Be S", "substrate_atoms": 144, "positions_from_the_learned_potential_A": [[-8.79, -0.82, 7.56], [-7.33, -2.48, 8.42], [-8.79, -4.21, 9.05], [-7.33, -1.72, 10.51], [-8.79, -5.08, 11.27], [-7.33, -3.39, 12.0], [-8.79, -0.83, 13.46], [-7.33, -2.54, 14.2], [-8.79, -4.26, 14.95], [-7.33, -1.72, 16.4], [-8.79, -5.09, 17.15], [-7.33, -3.37, 17.9], [-8.79, -0.83, 19.35], [-7.33, -2.54, 20.1], [-8.79, -4.26, 20.85], [-7.33, -1.72, 22.3], [-8.79, -5.09, 23.05], [-7.33, -3.37, 23.79], [-8.79, -0.82, 25.26], [-7.34, -2.52, 26.0], [-8.78, -4.25, 26.76], [-7.35, -1.65, 28.18], [-8.74, -5.0, 28.95], [-7.32, -3.24, 29.68], [-5.86, -0.82, 7.56], [-4.4, -2.48, 8.42], [-5.86, -4.21, 9.05], [-4.4, -1.72, 10.51], [-5.86, -5.08, 11.27], [-4.39, -3.39, 12.0], [-5.86, -0.83, 13.46], [-4.4, -2.54, 14.2], [-5.86, -4.26, 14.95], [-4.4, -1.72, 16.4], [-5.86, -5.09, 17.15], [-4.4, -3.37, 17.9], [-5.86, -0.83, 19.35], [-4.4, -2.54, 20.1], [-5.86, -4.26, 20.85], [-4.4, -1.72, 22.3], [-5.86, -5.09, 23.05], [-4.4, -3.37, 23.79], [-5.86, -0.83, 25.25], [-4.4, -2.54, 25.98], [-5.88, -4.25, 26.69], [-4.38, -1.69, 28.17], [-5.91, -5.0, 28.78], [-4.41, -3.45, 29.52], [-8.79, -5.9, 7.56], [-7.33, -7.56, 8.42], [-8.79, -9.3, 9.05], [-7.33, -6.81, 10.51], [-8.79, -10.17, 11.27], [-7.33, -8.48, 12.0], [-8.79, -5.92, 13.46], [-7.33, -7.63, 14.2], [-8.79, -9.35, 14.95], [-7.33, -6.8, 16.4], [-5.86, 0.0, 17.15], [-7.33, -8.46, 17.9], [-8.79, -5.92, 19.35], [-7.33, -7.63, 20.1], [-8.79, -9.35, 20.85], [-7.33, -6.8, 22.3], [-5.86, 0.0, 23.05], [-7.33, -8.46, 23.79], [-8.79, -5.92, 25.26], [-7.34, -7.64, 25.99], [-8.8, -9.36, 26.75], [-7.36, -6.78, 28.16], [-8.76, -10.18, 28.88], [-7.4, -8.45, 29.6], [-2.93, -0.82, 7.56], [-1.47, -2.48, 8.42], [-2.93, -4.21, 9.05], [-1.46, -1.72, 10.51], [-2.93, -5.08, 11.27], [-1.46, -3.39, 12.0], [-2.93, -0.83, 13.46], [-1.47, -2.54, 14.2], [-2.93, -4.26, 14.95], [-1.47, -1.72, 16.4], [-2.93, -5.09, 17.15], [-1.47, -3.37, 17.9], [-2.93, -0.83, 19.35], [-1.47, -2.54, 20.1], [-2.93, -4.26, 20.85], [-1.47, -1.72, 22.3], [-2.93, -5.09, 23.05], [-1.47, -3.37, 23.79], [-2.93, -0.85, 25.25], [-1.46, -2.54, 26.03], [-2.92, -4.27, 26.67], [-1.46, -1.58, 28.24], [-2.93, -5.09, 28.75], [-1.54, -3.43, 29.49], [-5.86, -5.9, 7.56], [-4.4, -7.56, 8.42], [-5.86, -9.3, 9.05], [-4.4, -6.81, 10.51], [-5.86, -10.17, 11.27], [-4.39, -8.48, 12.0], [-5.86, -5.92, 13.46], [-4.4, -7.63, 14.2], [-5.86, -9.35, 14.95], [-4.4, -6.8, 16.4], [-2.93, 0.0, 17.15], [-4.4, -8.46, 17.9], [-5.86, -5.92, 19.35], [-4.4, -7.63, 20.1], [-5.86, -9.35, 20.85], [-4.4, -6.8, 22.3], [-2.93, 0.0, 23.05], [-4.4, -8.46, 23.79], [-5.87, -5.94, 25.23], [-4.41, -7.64, 25.99], [-5.87, -9.36, 26.72], [-4.46, -6.69, 28.1], [-5.9, -10.1, 28.84], [-4.49, -8.4, 29.42], [-2.93, -5.9, 7.56], [-10.26, -7.56, 8.42], [-2.93, -9.3, 9.05], [-10.26, -6.81, 10.51], [-2.93, -10.17, 11.27], [-10.26, -8.48, 12.0], [-2.93, -5.92, 13.46], [-10.26, -7.63, 14.2], [-2.93, -9.35, 14.95], [-10.26, -6.8, 16.4], [0.0, 0.0, 17.15], [-10.26, -8.46, 17.9], [-2.93, -5.92, 19.35], [-10.26, -7.63, 20.1], [-2.93, -9.35, 20.85], [-10.26, -6.8, 22.3], [0.0, 0.0, 23.05], [-10.26, -8.46, 23.79], [-2.92, -5.95, 25.22], [-10.25, -7.64, 25.99], [-2.91, -9.33, 26.77], [-10.21, -6.79, 28.16], [-2.88, -9.99, 28.99], [-10.13, -8.32, 29.71], [-4.24, -3.34, 47.97], [-5.18, -7.68, 48.44], [-4.45, -6.68, 46.75], [-5.2, -4.66, 46.71], [-4.45, -3.62, 44.99], [-5.19, -7.7, 45.01], [-4.45, -6.68, 43.32], [-5.2, -4.66, 43.32], [-4.45, -3.63, 41.62], [-5.2, -7.71, 41.62], [-4.45, -6.68, 39.92], [-5.2, -4.66, 39.92], [-4.45, -3.63, 38.22], [-5.2, -7.71, 38.22], [-4.45, -6.68, 36.52], [-5.2, -4.66, 36.52], [-4.47, -3.63, 34.82], [-5.2, -7.67, 34.78], [-4.35, -6.57, 33.15], [-5.17, -4.59, 33.02], [-4.36, -3.19, 31.57], [-5.06, -7.8, 31.55], [-7.18, -7.41, 47.97], [-5.18, -1.57, 48.44], [-4.45, -0.57, 46.75], [-8.13, -8.73, 46.71], [-7.38, -7.69, 44.99], [-5.19, -1.6, 45.01], [-4.45, -0.58, 43.32], [-8.13, -8.73, 43.32], [-7.38, -7.7, 41.62], [-5.2, -1.6, 41.62], [-4.45, -0.58, 39.92], [-8.13, -8.73, 39.92], [-7.38, -7.7, 38.22], [-5.2, -1.6, 38.22], [-4.45, -0.58, 36.52], [-8.13, -8.73, 36.52], [-7.4, -7.69, 34.85], [-5.22, -1.61, 34.84], [-4.57, -0.5, 33.19], [-8.17, -8.69, 33.14], [-7.31, -7.66, 31.54], [-5.31, -1.3, 31.45], [-7.18, -1.3, 47.97], [-8.11, -5.64, 48.44], [-7.38, -4.64, 46.75], [-8.13, -2.62, 46.71], [-7.38, -1.59, 44.99], [-8.12, -5.67, 45.01], [-7.38, -4.65, 43.32], [-8.13, -2.62, 43.32], [-7.38, -1.59, 41.62], [-8.13, -5.67, 41.62], [-7.38, -4.65, 39.92], [-8.13, -2.62, 39.92], [-7.38, -1.59, 38.22], [-8.13, -5.67, 38.22], [-7.38, -4.65, 36.52], [-8.13, -2.62, 36.52], [-7.36, -1.59, 34.88], [-8.11, -5.69, 34.82], [-7.35, -4.67, 33.13], [-8.08, -2.72, 33.26], [-7.31, -1.9, 31.53], [-8.16, -5.72, 31.43], [-10.11, -5.38, 47.97], [-11.04, -9.71, 48.44], [-10.31, -8.71, 46.75], [-2.27, -6.69, 46.71], [-10.31, -5.66, 44.99], [-11.05, -9.74, 45.01], [-10.31, -8.72, 43.32], [-2.27, -6.69, 43.32], [-10.31, -5.66, 41.62], [-11.06, -9.74, 41.62], [-10.31, -8.72, 39.92], [-2.27, -6.69, 39.92], [-10.31, -5.66, 38.22], [-11.06, -9.74, 38.22], [-10.31, -8.72, 36.52], [-2.27, -6.69, 36.52], [-10.29, -5.7, 34.85], [-11.07, -9.75, 34.78], [-10.33, -8.8, 33.01], [-2.25, -6.74, 33.1], [-10.15, -5.51, 31.75], [-8.36, -0.04, 31.5], [-4.24, -9.45, 47.97], [-2.25, -3.61, 48.44], [-1.52, -2.61, 46.75], [-2.27, -0.59, 46.71], [-4.45, -9.73, 44.99], [-2.26, -3.63, 45.01], [-1.52, -2.61, 43.32], [-2.27, -0.59, 43.32], [-4.45, -9.73, 41.62], [-2.27, -3.64, 41.62], [-1.52, -2.61, 39.92], [-2.27, -0.59, 39.92], [-4.45, -9.73, 38.22], [-2.27, -3.64, 38.22], [-1.52, -2.61, 36.52], [-2.27, -0.59, 36.52], [-4.46, -9.71, 34.87], [-2.27, -3.68, 34.83], [-1.4, -2.54, 33.31], [-2.39, -0.65, 33.25], [-4.41, -9.75, 31.86], [-2.13, -3.54, 31.65]], "relaxed_positions_A": [[-8.79, -0.82, 7.56], [-7.33, -2.48, 8.42], [-8.79, -4.21, 9.05], [-7.33, -1.72, 10.51], [-8.79, -5.08, 11.27], [-7.33, -3.39, 12.0], [-8.79, -0.83, 13.46], [-7.33, -2.54, 14.2], [-8.79, -4.26, 14.95], [-7.33, -1.72, 16.4], [-8.79, -5.09, 17.15], [-7.33, -3.37, 17.9], [-8.79, -0.83, 19.35], [-7.33, -2.54, 20.1], [-8.79, -4.26, 20.85], [-7.33, -1.72, 22.3], [-8.79, -5.09, 23.05], [-7.33, -3.37, 23.79], [-8.81, -0.8, 25.27], [-7.36, -2.51, 25.98], [-8.79, -4.24, 26.76], [-7.39, -1.63, 28.17], [-8.76, -4.97, 28.94], [-7.42, -3.18, 29.69], [-5.86, -0.82, 7.56], [-4.4, -2.48, 8.42], [-5.86, -4.21, 9.05], [-4.4, -1.72, 10.51], [-5.86, -5.08, 11.27], [-4.39, -3.39, 12.0], [-5.86, -0.83, 13.46], [-4.4, -2.54, 14.2], [-5.86, -4.26, 14.95], [-4.4, -1.72, 16.4], [-5.86, -5.09, 17.15], [-4.4, -3.37, 17.9], [-5.86, -0.83, 19.35], [-4.4, -2.54, 20.1], [-5.86, -4.26, 20.85], [-4.4, -1.72, 22.3], [-5.86, -5.09, 23.05], [-4.4, -3.37, 23.79], [-5.85, -0.86, 25.23], [-4.38, -2.58, 26.0], [-5.91, -4.25, 26.72], [-4.39, -1.83, 28.23], [-6.18, -5.0, 28.78], [-4.4, -3.75, 29.53], [-8.79, -5.9, 7.56], [-7.33, -7.56, 8.42], [-8.79, -9.3, 9.05], [-7.33, -6.81, 10.51], [-8.79, -10.17, 11.27], [-7.33, -8.48, 12.0], [-8.79, -5.92, 13.46], [-7.33, -7.63, 14.2], [-8.79, -9.35, 14.95], [-7.33, -6.8, 16.4], [-5.86, 0.0, 17.15], [-7.33, -8.46, 17.9], [-8.79, -5.92, 19.35], [-7.33, -7.63, 20.1], [-8.79, -9.35, 20.85], [-7.33, -6.8, 22.3], [-5.86, 0.0, 23.05], [-7.33, -8.46, 23.79], [-8.79, -5.92, 25.25], [-7.35, -7.66, 25.98], [-8.79, -9.41, 26.74], [-7.44, -6.81, 28.15], [-8.73, -10.27, 28.86], [-7.48, -8.47, 29.62], [-2.93, -0.82, 7.56], [-1.47, -2.48, 8.42], [-2.93, -4.21, 9.05], [-1.46, -1.72, 10.51], [-2.93, -5.08, 11.27], [-1.46, -3.39, 12.0], [-2.93, -0.83, 13.46], [-1.47, -2.54, 14.2], [-2.93, -4.26, 14.95], [-1.47, -1.72, 16.4], [-2.93, -5.09, 17.15], [-1.47, -3.37, 17.9], [-2.93, -0.83, 19.35], [-1.47, -2.54, 20.1], [-2.93, -4.26, 20.85], [-1.47, -1.72, 22.3], [-2.93, -5.09, 23.05], [-1.47, -3.37, 23.79], [-2.94, -0.86, 25.25], [-1.45, -2.53, 26.01], [-2.89, -4.3, 26.73], [-1.44, -1.56, 28.23], [-2.66, -5.14, 28.81], [-1.5, -3.37, 29.55], [-5.86, -5.9, 7.56], [-4.4, -7.56, 8.42], [-5.86, -9.3, 9.05], [-4.4, -6.81, 10.51], [-5.86, -10.17, 11.27], [-4.39, -8.48, 12.0], [-5.86, -5.92, 13.46], [-4.4, -7.63, 14.2], [-5.86, -9.35, 14.95], [-4.4, -6.8, 16.4], [-2.93, 0.0, 17.15], [-4.4, -8.46, 17.9], [-5.86, -5.92, 19.35], [-4.4, -7.63, 20.1], [-5.86, -9.35, 20.85], [-4.4, -6.8, 22.3], [-2.93, 0.0, 23.05], [-4.4, -8.46, 23.79], [-5.89, -5.93, 25.23], [-4.41, -7.61, 25.99], [-5.87, -9.35, 26.73], [-4.45, -6.49, 28.16], [-5.92, -10.12, 28.84], [-4.52, -8.32, 29.36], [-2.93, -5.9, 7.56], [-10.26, -7.56, 8.42], [-2.93, -9.3, 9.05], [-10.26, -6.81, 10.51], [-2.93, -10.17, 11.27], [-10.26, -8.48, 12.0], [-2.93, -5.92, 13.46], [-10.26, -7.63, 14.2], [-2.93, -9.35, 14.95], [-10.26, -6.8, 16.4], [0.0, 0.0, 17.15], [-10.26, -8.46, 17.9], [-2.93, -5.92, 19.35], [-10.26, -7.63, 20.1], [-2.93, -9.35, 20.85], [-10.26, -6.8, 22.3], [0.0, 0.0, 23.05], [-10.26, -8.46, 23.79], [-2.91, -5.94, 25.22], [-10.23, -7.67, 25.97], [-2.93, -9.3, 26.78], [-10.13, -6.84, 28.13], [-2.9, -9.92, 29.02], [-10.12, -8.28, 29.72], [-4.27, -3.31, 47.97], [-5.21, -7.64, 48.44], [-4.48, -6.64, 46.75], [-5.23, -4.63, 46.71], [-4.48, -3.59, 44.99], [-5.22, -7.67, 45.01], [-4.48, -6.65, 43.32], [-5.22, -4.62, 43.32], [-4.48, -3.6, 41.62], [-5.22, -7.68, 41.62], [-4.48, -6.65, 39.92], [-5.22, -4.62, 39.92], [-4.48, -3.6, 38.22], [-5.22, -7.68, 38.22], [-4.48, -6.65, 36.52], [-5.22, -4.62, 36.52], [-4.49, -3.6, 34.8], [-5.22, -7.64, 34.79], [-4.37, -6.55, 33.11], [-5.19, -4.57, 33.03], [-4.38, -3.22, 31.52], [-5.1, -7.77, 31.52], [-7.2, -7.38, 47.97], [-5.21, -1.54, 48.44], [-4.48, -0.54, 46.75], [-8.16, -8.7, 46.71], [-7.41, -7.66, 44.99], [-5.22, -1.56, 45.01], [-4.48, -0.54, 43.32], [-8.16, -8.69, 43.32], [-7.41, -7.67, 41.62], [-5.22, -1.57, 41.62], [-4.48, -0.54, 39.92], [-8.16, -8.69, 39.92], [-7.41, -7.67, 38.22], [-5.22, -1.57, 38.22], [-4.48, -0.54, 36.52], [-8.16, -8.69, 36.52], [-7.43, -7.65, 34.83], [-5.24, -1.57, 34.85], [-4.59, -0.48, 33.16], [-8.2, -8.67, 33.14], [-7.38, -7.62, 31.52], [-5.31, -1.34, 31.45], [-7.2, -1.27, 47.97], [-8.14, -5.61, 48.44], [-7.41, -4.61, 46.75], [-8.16, -2.59, 46.71], [-7.41, -1.56, 44.99], [-8.15, -5.63, 45.01], [-7.41, -4.61, 43.32], [-8.16, -2.59, 43.32], [-7.41, -1.56, 41.62], [-8.16, -5.64, 41.62], [-7.41, -4.61, 39.92], [-8.16, -2.59, 39.92], [-7.41, -1.56, 38.22], [-8.16, -5.64, 38.22], [-7.41, -4.61, 36.52], [-8.16, -2.59, 36.52], [-7.38, -1.56, 34.86], [-8.14, -5.66, 34.82], [-7.41, -4.66, 33.1], [-8.1, -2.69, 33.25], [-7.34, -1.88, 31.51], [-8.23, -5.71, 31.44], [-10.13, -5.34, 47.97], [-11.07, -9.68, 48.44], [-10.34, -8.68, 46.75], [-2.3, -6.66, 46.71], [-10.34, -5.63, 44.99], [-11.08, -9.71, 45.01], [-10.34, -8.68, 43.32], [-2.29, -6.66, 43.32], [-10.34, -5.63, 41.62], [-11.09, -9.71, 41.62], [-10.34, -8.68, 39.92], [-2.29, -6.66, 39.92], [-10.34, -5.63, 38.22], [-11.09, -9.71, 38.22], [-10.34, -8.68, 36.52], [-2.29, -6.66, 36.52], [-10.32, -5.66, 34.79], [-11.09, -9.71, 34.79], [-10.38, -8.73, 33.0], [-2.28, -6.67, 33.04], [-10.38, -5.61, 31.3], [-8.38, -0.01, 31.5], [-4.27, -9.41, 47.97], [-2.28, -3.57, 48.44], [-1.55, -2.57, 46.75], [-2.3, -0.55, 46.71], [-4.48, -9.7, 44.99], [-2.29, -3.6, 45.01], [-1.55, -2.58, 43.32], [-2.29, -0.55, 43.32], [-4.48, -9.7, 41.62], [-2.29, -3.61, 41.62], [-1.55, -2.58, 39.92], [-2.29, -0.55, 39.92], [-4.48, -9.7, 38.22], [-2.29, -3.61, 38.22], [-1.55, -2.58, 36.52], [-2.29, -0.55, 36.52], [-4.48, -9.66, 34.86], [-2.29, -3.64, 34.84], [-1.42, -2.5, 33.29], [-2.4, -0.59, 33.26], [-4.42, -9.7, 31.86], [-2.17, -3.45, 31.66]], "largest_force_eV_per_A": 0.123}, "notes_on_the_results": {"warnings": ["The joined cell has next to no gap in r²SCAN, so the offsets depend on how the states there are filled."]}, "run_times": ["structure search with the learned potential PET-MAD and D3 (254 atoms): 496 s on 16 vCPUs (AMD EPYC).", "r²SCAN+rVV10 potentials and edges of a bulk crystal in our DFT code, 2 runs (2 to 6 atoms): 4 to 11 s each on 16 vCPUs (AMD EPYC).", "HSE06 band edges of a bulk crystal in our DFT code, 2 runs (2 to 6 atoms): 6 to 7 s each on 16 vCPUs (AMD EPYC).", "r²SCAN+rVV10 relaxation of a slab in our DFT code, 3 runs (110 to 254 atoms): 48 to 1,679 s each on 16 vCPUs (AMD EPYC).", "r²SCAN+rVV10 single point of a slab in our DFT code, 3 runs (110 to 254 atoms): 28 to 307 s each on 16 vCPUs (AMD EPYC)."]}